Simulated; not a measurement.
{"series": "Adsorption of Zr(NEtMe)4 on hydroxylated (0001) faces of semiconductors", "what_changes": "the compound", "about": "These values are gathered from the members' own records, and the series may have further members that aren't given here. A pair of members is compared in the methods that have both. The methods disagree on it if two put it in opposite orders, each by more than any stated margin, and it's otherwise too close to tell if one is within that margin. Signs are counted likewise. A percentage is null where the mean size is within the margin. Agreement between methods doesn't show that they're right.", "quantities": [{"quantity": "adsorption energy, in eV", "methods_and_checks": ["Plane-wave PAW DFT, with one adsorbate in a periodic slab's cell. A learned potential proposed the poses, r²SCAN+rVV10 relaxed the best, and the other functionals took its lowest structure, which they relaxed again on metals and left as it was elsewhere, so another form may be lower in them. Each value is for the lowest structure found in which the adsorbate stays whole, counted from the clean slab and the free adsorbate, and is negative for binding. A member that reacted in every start, or in effect in its lowest structure, is missing. Reactions weren't searched for and no barrier was calculated, so a member with no remark on a lower product may be only metastable too. Members can also differ in their cell, as each one's coverage shows, and unlike surfaces in their slab's thickness and in how fully they're ended."], "members": [{"member": "4H-SiC(0001), with one OH on each top Si atom", "note": "0.6 per nm²; no bond to the surface; its class is unchecked against measurements", "r²SCAN+rVV10": -0.83, "rev-vdW-DF2": -0.67, "RPBE-D3": -0.75, "HSE06-D3": -0.82, "ωB97M-V": -0.93}, {"member": "GaN(0001), with OH on three in four of the top Ga atoms and H₂O on the rest", "note": "1.0 per nm²; Zr bonded to the surface's O at 2.47 Å, hydrogen-bonded; counted from a metastable form of the clean slab; without the slab its periodic images attract it by 0.13 eV in r²SCAN+rVV10; the search also met a lower product of a reaction, at -2.42 eV in r²SCAN+rVV10; its class is unchecked against measurements. ", "r²SCAN+rVV10": -1.14, "rev-vdW-DF2": -0.77, "RPBE-D3": -0.77, "HSE06-D3": -1.01, "ωB97M-V": -1.11}, {"member": "hydroxylated wurtzite ZnO(0001), with 5.6 bridging OH per nm²", "note": "0.7 per nm²; Zr bonded to the surface's O at 2.21 Å, with 1 Zr–N bond much stretched, with 3 Zn–O bonds of the slab opened; its class is unchecked against measurements; its own record has a doubt", "r²SCAN+rVV10": -2.82, "rev-vdW-DF2": -2.24, "RPBE-D3": -2.75, "HSE06-D3": -2.83, "ωB97M-V": -2.98}], "agreement": {"margin": 0.05, "all methods": {"on_each_member's_sign": {"agree": 3, "disagree": 0}, "on_each_pair's_order": {"agree": 2, "disagree": 0, "too_close_to_tell": 1}}, "rev-vdW-DF2 against r²SCAN+rVV10": {"on_each_member's_sign": {"agree": 3, "disagree": 0}, "on_each_pair's_order": {"agree": 3, "disagree": 0}, "mean_difference": 0.37, "mean_absolute_difference_as_percent_of_the_mean_size": 23.2, "mean_absolute_difference_in_changes_between_members_as_percent_of_their_mean_size": 21.1}, "RPBE-D3 against r²SCAN+rVV10": {"on_each_member's_sign": {"agree": 3, "disagree": 0}, "on_each_pair's_order": {"agree": 2, "disagree": 0, "too_close_to_tell": 1}, "mean_difference": 0.173, "mean_absolute_difference_as_percent_of_the_mean_size": 10.9, "mean_absolute_difference_in_changes_between_members_as_percent_of_their_mean_size": 15.1}, "HSE06-D3 against r²SCAN+rVV10": {"on_each_member's_sign": {"agree": 3, "disagree": 0}, "on_each_pair's_order": {"agree": 3, "disagree": 0}, "mean_difference": 0.0433, "mean_absolute_difference_as_percent_of_the_mean_size": 3.1, "mean_absolute_difference_in_changes_between_members_as_percent_of_their_mean_size": 7.0}, "ωB97M-V against r²SCAN+rVV10": {"on_each_member's_sign": {"agree": 3, "disagree": 0}, "on_each_pair's_order": {"agree": 3, "disagree": 0}, "mean_difference": -0.0767, "mean_absolute_difference_as_percent_of_the_mean_size": 6.1, "mean_absolute_difference_in_changes_between_members_as_percent_of_their_mean_size": 9.5}}}]}